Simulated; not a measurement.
{"series": "Adsorption of SiMe2(NMe2)2 on β-Si₃N₄(0001)", "what_changes": "how the surface is ended", "about": "These values are gathered from the members' own records, and the series may have further members that aren't given here. A pair of members is compared in the methods that have both. The methods disagree on it if two put it in opposite orders, each by more than any stated margin, and it's otherwise too close to tell if one is within that margin. Signs are counted likewise. A percentage is null where the mean size is within the margin. Agreement between methods doesn't show that they're right.", "quantities": [{"quantity": "adsorption energy, in eV", "methods_and_checks": ["Plane-wave PAW DFT, with one adsorbate in a periodic slab's cell. A learned potential proposed the poses, r²SCAN+rVV10 relaxed the best, and the other functionals took its lowest structure, which they relaxed again on metals and left as it was elsewhere, so another form may be lower in them. Each value is for the lowest structure found in which the adsorbate stays whole, counted from the clean slab and the free adsorbate, and is negative for binding. A member that reacted in every start, or in effect in its lowest structure, is missing. Reactions weren't searched for and no barrier was calculated, so a member with no remark on a lower product may be only metastable too. Members can also differ in their cell, as each one's coverage shows, and unlike surfaces in their slab's thickness and in how fully they're ended."], "members": [{"member": "bare β-Si₃N₄(0001)", "note": "0.7 per nm²; N bonded to the surface's Si at 1.88 Å; counted from a metastable form of the clean slab; the search also met a lower product of a reaction, at -5.44 eV in r²SCAN+rVV10; its class is unchecked against measurements", "r²SCAN+rVV10": -3.59, "rev-vdW-DF2": -3.29, "RPBE-D3": -3.07, "HSE06-D3": -3.86, "ωB97M-V": -3.79}, {"member": "β-Si₃N₄(0001) with 6.0 F and 6.0 NH per nm²", "note": "0.7 per nm²; no bond to the surface; its class is unchecked against measurements", "r²SCAN+rVV10": -0.53, "rev-vdW-DF2": -0.42, "RPBE-D3": -0.48, "HSE06-D3": -0.55, "ωB97M-V": -0.59}, {"member": "β-Si₃N₄(0001) with 6.0 NH₂ and 6.0 NH per nm²", "note": "0.7 per nm²; hydrogen-bonded; its class is unchecked against measurements", "r²SCAN+rVV10": -0.61, "rev-vdW-DF2": -0.53, "RPBE-D3": -0.64, "HSE06-D3": -0.66, "ωB97M-V": -0.64}, {"member": "β-Si₃N₄(0001) with 6.0 OH and 6.0 NH per nm²", "note": "0.7 per nm²; hydrogen-bonded; counted from a metastable form of the clean slab; its class is unchecked against measurements", "r²SCAN+rVV10": -0.99, "rev-vdW-DF2": -0.92, "RPBE-D3": -0.93, "HSE06-D3": -1.01, "ωB97M-V": -0.95}], "agreement": {"margin": 0.05, "all methods": {"on_each_member's_sign": {"agree": 4, "disagree": 0}, "on_each_pair's_order": {"agree": 5, "disagree": 0, "too_close_to_tell": 1}}, "rev-vdW-DF2 against r²SCAN+rVV10": {"on_each_member's_sign": {"agree": 4, "disagree": 0}, "on_each_pair's_order": {"agree": 6, "disagree": 0}, "mean_difference": 0.14, "mean_absolute_difference_as_percent_of_the_mean_size": 9.8, "mean_absolute_difference_in_changes_between_members_as_percent_of_their_mean_size": 7.5}, "RPBE-D3 against r²SCAN+rVV10": {"on_each_member's_sign": {"agree": 4, "disagree": 0}, "on_each_pair's_order": {"agree": 6, "disagree": 0}, "mean_difference": 0.15, "mean_absolute_difference_as_percent_of_the_mean_size": 11.5, "mean_absolute_difference_in_changes_between_members_as_percent_of_their_mean_size": 17.4}, "HSE06-D3 against r²SCAN+rVV10": {"on_each_member's_sign": {"agree": 4, "disagree": 0}, "on_each_pair's_order": {"agree": 6, "disagree": 0}, "mean_difference": -0.09, "mean_absolute_difference_as_percent_of_the_mean_size": 6.3, "mean_absolute_difference_in_changes_between_members_as_percent_of_their_mean_size": 8.2}, "ωB97M-V against r²SCAN+rVV10": {"on_each_member's_sign": {"agree": 4, "disagree": 0}, "on_each_pair's_order": {"agree": 5, "disagree": 0, "too_close_to_tell": 1}, "mean_difference": -0.0625, "mean_absolute_difference_as_percent_of_the_mean_size": 5.8, "mean_absolute_difference_in_changes_between_members_as_percent_of_their_mean_size": 7.8}}}]}